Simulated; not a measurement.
{"property": "segregation of a dopant, solute or vacancy to a planar fault", "host": "Al3Sc", "host_structure": "L1₂", "fault": "coherent twin boundary on (1 1 1)", "guest": "Si on a site of Al", "series": ["Guests on sites of Al at the coherent twin boundary on (1 1 1) in L1₂ Al3Sc"], "definition": "A segregation energy is that of the cell with the guest at a site, less that with it at the reference, 7.1 Å from the fault's middle. A negative one means that the fault binds the guest. The crystal is mirrored across the boundary.", "method": "r²SCAN in VASP 6.6.1, with plane waves and PAW, in a fixed periodic cell of 168 sites, in which the faults lie 16 Å apart and the guest 10.0 Å from its images. The learned potential PET-MAD, which knows no charge, relaxed 12 starts, with the guest or its neighbours pushed off each site. r²SCAN relaxed every atom, from each ideal site, with no shake to break a start's symmetry. It took the PAW files Sc_sv, Al and Si, and our own optimiser moved the atoms. Any Bader charges are critic2's, on VASP's grid, and any moments are within the PAW spheres. The plane waves had a cutoff of 350 eV, with Gaussian smearing of 0.2 eV, and energies are taken to zero width. It was relaxed on 3×3×1 k-points, and its energy is on 7×7×2. Each final structure was run with and without spin, on the coarser mesh, and the lower state kept. PBEsol and RPBE repeated the main sites as single points on r²SCAN's structures, at 350 and 350 eV. The structures were scaled by 0.997 for PBEsol and 1.012 for RPBE, which brings the pure host to that functional's own volume. There is no spin–orbit coupling, and no vibration or temperature. Neighbours are listed out to 3.52 Å, or to 1.22 times the nearest one's distance if that is more. The clean fault's and the perfect crystal's values are from smaller cells, with their own meshes and cutoffs.", "known_errors": "These segregation energies haven't been checked against measurements. Wider or longer cells, or denser k-meshes, moved the energies of ten substitutional solutes in nonmagnetic elemental metals by 0.005 eV (5%) on average, and at most by 0.02. Larger cells weren't tried in compounds. A search with three times the starts and no symmetry changed one of 13 cases drawn at random, none of them an interstitial, by over 0.01 eV. That was Ni in TiN, by 0.06, which can leave its site in several directions. A metal's expansion is an estimate, corrected by the finer mesh's stress and a guessed stiffness, and can differ by 0.05 Å from its relaxed structure's. Any checks and tests that are quoted were made in another program, our DFT code, on like cells. On six nonmagnetic solutes in metals, the two programs' segregation energies differed on average by 0.005 eV (6%) in r²SCAN, and 0.006 (9%) in PBEsol and RPBE.", "segregation_energy_on_the_site_nearest_the_fault's_middle_eV": {"r2SCAN": -0.164, "PBEsol": -0.111, "RPBE": -0.15}, "agreement": "The methods agree on the sign. They span 0.053, or 37% of their mean size.", "sites": [{"height_ang": 0.0, "segregation_energy_eV": {"r2SCAN": -0.164, "PBEsol": -0.111, "RPBE": -0.15}, "r2SCAN": {"without_the_guest": {"neighbours_ang": "2 Al at 2.743, 4 Al at 2.854, 2 Sc at 2.891, 2 Sc at 2.913, 2 Al at 3.035"}, "neighbours_ang": "2 Al at 2.626, 2 Sc at 2.832, 4 Al at 2.836, 2 Sc at 2.889, 2 Al at 3.212", "move_off_the_site_ang": 0.13, "bader_charge_e": -2.0, "segregation_on_the_coarser_mesh_eV": -0.15}}, {"height_ang": -2.34, "segregation_energy_eV": {"r2SCAN": 0.015, "PBEsol": 0.011, "RPBE": 0.008}, "r2SCAN": {"without_the_guest": {"neighbours_ang": "2 Al at 2.854, 2 Sc at 2.877, 2 Al at 2.884, 4 Al at 2.889, 2 Sc at 2.889"}, "neighbours_ang": "1 Sc at 2.809, 1 Sc at 2.814, 2 Sc at 2.830, 2 Al at 2.876, 2 Al at 2.881, 2 Al at 2.890, 2 Al at 2.929", "move_off_the_site_ang": 0.02, "bader_charge_e": -1.6, "segregation_on_the_coarser_mesh_eV": 0.003}}, {"height_ang": -4.7, "segregation_energy_eV": {"r2SCAN": -0.011}, "r2SCAN": {"without_the_guest": {"neighbours_ang": "2 Al at 2.884, 6 Al at 2.890, 3 Sc at 2.890, 1 Sc at 2.898"}, "neighbours_ang": "4 Sc at 2.829, 2 Al at 2.893, 4 Al at 2.905, 2 Al at 2.913", "move_off_the_site_ang": 0.0, "bader_charge_e": -1.6, "segregation_on_the_coarser_mesh_eV": -0.004}}, {"height_ang": -7.06, "role": "the reference", "stands_at_eV": 0.0, "r2SCAN": {"without_the_guest": {"neighbours_ang": "3 Sc at 2.888, 8 Al at 2.889, 1 Sc at 2.896"}, "neighbours_ang": "3 Sc at 2.826, 1 Sc at 2.832, 6 Al at 2.903, 2 Al at 2.911", "move_off_the_site_ang": 0.0, "bader_charge_e": -1.6}}], "clean_fault_r2SCAN": {"energy_mJ_per_m2": 70.6, "expansion_along_the_normal_ang": -0.05, "volume_for_each_site_ang3": 17.01}, "perfect_crystal_r2SCAN": {"space_group": "Pm-3m (221)", "unstrained_cell_to_which_the_indices_refer": {"a_ang": 4.086, "b_ang": 4.086, "c_ang": 4.086, "alpha": 90.0, "beta": 90.0, "gamma": 90.0}, "bulk_modulus_at_fixed_shape_and_sites_GPa": 94}, "structures_r2SCAN": {"about": "The atoms are those nearest the guest, in Å from it, with z along the fault's normal.", "cell_ang": [[8.668, -5.004, 0.0], [0.0, 10.009, 0.0], [0.0, 0.0, 32.944]], "at_a_height_of_0.0_ang": ["Si 0.000 0.000 0.000", "Al -1.277 2.294 0.000", "Al -2.625 -0.041 0.000", "Sc -1.215 -2.557 0.000", "Sc 1.607 2.331 0.000", "Al -1.272 -0.939 -2.355", "Al -1.272 -0.939 2.355", "Al 0.177 1.571 -2.355", "Al 0.177 1.571 2.355", "Sc 1.598 -0.923 -2.223", "Sc 1.598 -0.923 2.223", "Al 1.650 -2.756 0.000", "Al 3.212 -0.051 0.000", "Al -2.714 1.567 -2.339", "Al -2.714 1.567 2.339", "Al 0.190 -3.443 -2.333", "Al 0.190 -3.443 2.333", "Al 3.077 1.557 -2.333", "Al 3.077 1.557 2.333", "Sc -4.155 2.399 0.000", "Sc -1.255 4.059 -2.314", "Sc -1.255 4.059 2.314", "Sc -4.143 -0.943 -2.314", "Sc -4.143 -0.943 2.314", "Sc -1.262 0.729 -4.681", "Sc -1.262 0.729 4.681", "Al -2.698 -3.443 -2.329", "Al -2.698 -3.443 2.329", "Al 1.633 4.058 -2.329", "Al 1.633 4.058 2.329"], "at_the_reference": ["Si 0.000 0.000 0.000", "Sc -1.417 -0.818 -2.303", "Sc 1.411 -2.450 -0.002", "Sc -1.416 2.447 -0.002", "Sc 1.413 0.816 2.315", "Al 1.458 -0.826 -2.369", "Al 0.014 1.676 -2.369", "Al 2.904 0.006 -0.011", "Al -0.017 -1.679 2.370", "Al 1.457 2.512 -0.011", "Al -1.462 0.825 2.370", "Al -1.462 -2.518 0.013", "Al -2.911 -0.007 0.013", "Al 2.881 -1.669 2.355", "Al -0.005 3.330 2.355", "Al -0.003 -3.334 -2.354", "Al -2.889 1.665 -2.354", "Al 2.891 1.669 -2.358", "Al -2.897 -1.673 2.359", "Al 1.439 -0.835 4.703", "Al -0.004 1.664 4.703", "Al 4.325 0.830 2.355", "Al 2.881 3.331 2.355", "Al -0.004 -1.665 -4.711", "Al -1.444 0.829 -4.711", "Al -4.330 -0.830 -2.354", "Al -2.884 -3.335 -2.354", "Al 1.439 -4.170 2.351", "Al -2.892 3.331 2.351", "Al 2.890 -3.335 -2.350"]}, "run_times": ["r²SCAN relaxation of the perfect crystal, in VASP (4 atoms): 449 s on 16 vCPUs (AMD EPYC).", "a search of a boundary's structures on the learned potential PET-MAD (56 atoms): 53 s on 16 vCPUs (AMD EPYC).", "r²SCAN relaxation of a fault, with single points of it and of the perfect crystal, in VASP (56 atoms): 11,438 s on 32 vCPUs (AMD EPYC).", "a search of a guest's sites and forms on the learned potential PET-MAD (168 atoms): 57 s on 16 vCPUs (AMD EPYC).", "r²SCAN runs of the wide cell without a guest, in VASP, 2 runs (168 atoms): 2,187 to 6,261 s each on 32 vCPUs (AMD EPYC).", "r²SCAN relaxation and single point of a guest at one site, in VASP, 4 runs (168 atoms): 8,467 to 20,957 s each on 32 vCPUs (AMD EPYC).", "PBEsol search for the perfect crystal's volume, in VASP (4 atoms): 79 s on 16 vCPUs (AMD EPYC).", "PBEsol single points on r²SCAN's structures, in VASP, 3 runs (168 atoms): 5,733 to 7,762 s each on 32 vCPUs (AMD EPYC, Intel Xeon).", "RPBE search for the perfect crystal's volume, in VASP (4 atoms): 104 s on 16 vCPUs (AMD EPYC).", "RPBE single points on r²SCAN's structures, in VASP, 3 runs (168 atoms): 4,526 to 7,783 s each on 32 vCPUs (AMD EPYC)."]}